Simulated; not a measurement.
{"formula": "MgHfZn4", "space_group": "P6/mmm", "property": "Bader charges", "method": {"name": "r²SCAN, with Bader's analysis of the density", "program": "our DFT code", "known_error": "In our tests on over 100 crystals, our DFT code's and VASP's mean charges of an element differed by 0.01 e in the median, and by about 0.3 e at most, in perchlorates, where our DFT code's match a calculation with all the electrons."}, "notes": ["A Bader charge is not an oxidation state: in a salt it's usually smaller, and in an alloy it also counts how the atoms share the space.", "Our own script averages the atoms' charges, and gives any maximum of the density on a bond between two like atoms of a non-metal or metalloid to those atoms.", "Electrons between the atoms, as in an electride, count as an atom's unless the density has a maximum there.", "The values leave out spin–orbit coupling."], "values": {"mean_charges_e": {"Mg": 1.56, "Hf": 1.32, "Zn": -0.72}, "mean_basin_volumes_Å3": {"Mg": 6.5, "Hf": 15.6, "Zn": 19.3}}, "structure": {"cell": {"a": 4.303, "c": 6.186}, "sites": [["Mg", "1a", 0, 0, 0], ["Hf", "1b", 0, 0, 0.5], ["Zn", "4h", "1/3", "2/3", 0.2678]], "relaxed_in": "r²SCAN", "starting_structure": "a guess, made by putting other elements into another crystal's structure, and relaxing or resizing it with learned potentials"}, "ground_state": {"method": "r²SCAN", "program": "our DFT code", "energy_above_hull_meV_per_atom": 0, "magnetic_order": "none"}, "run_times": {"this_property": ["Our DFT code, r²SCAN single point with Bader charges (6 atoms, 1,152 k-points): 15 s on 4 vCPUs (AMD EPYC)."]}}